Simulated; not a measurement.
{"subject": "Segregation of Al to the Σ5 (210)[001] symmetric tilt boundary of Rh (fcc)", "series": ["Guests at the Σ5 (210)[001] symmetric tilt boundary of Rh (fcc), in which the guest changes", "Al at the grain boundaries of Rh (fcc), in which the boundary changes", "Al at the Σ5 (210)[001] symmetric tilt boundary of fcc metals, in which the host changes"], "method": "Plane-wave PAW r²SCAN, at a cutoff of 450 eV, with no spin–orbit coupling, zero-point energy or entropy. The periodic cell has 150 sites and one guest for every 0.81 nm² of the boundary, 8.5 Å from its images. Its size is fixed, and its second boundary, whose atoms are held, is 13.1 Å away. The learned potential PET-MAD proposed forms at the boundary from 24 starts. r²SCAN relaxed 8 of those forms, mostly the likeliest to be lowest. The perfect crystal, in a cell of 108 sites, was searched likewise. The starts had the guest both on sites and in holes, and an atom that it replaces goes to the perfect crystal. A guest beside a vacancy wasn't tried, and a large one may lie lower there. Relaxations ran to 0.015 eV/Å, looser than the program's default, on 5 k-points with a Gaussian smearing of 0.25 eV. Each energy is a single point on 25 k-points, at a smearing of 0.15 eV, with a search for lower electronic states, extrapolated to no smearing. In those the program solves a few k-points and interpolates to the rest, which isn't its default, and the search's trials take a coarser mesh. The other cells' meshes are about as dense. The other methods are such single points on r²SCAN's lowest structures, scaled to their own volume of Rh: PBEsol (360 eV, lengths × 0.9943) and RPBE (360 eV, lengths × 1.0142). Neighbours are an element's atoms up to 1.25 times as far as its nearest. A segregation energy is a form's energy less that of the guest's lowest form in the perfect crystal, so a negative one means that the boundary binds it. Whether the guest would dissolve or precipitate isn't tested.", "known_errors": "In our tests on 14 cases in metals, twice the area moved the lowest segregation energy by 0.04 eV on average (6% of the mean size, and at most 0.20 eV), and the change in the work of separation by 0.05 eV on average (5% of the mean size, and at most 0.39 eV). Harder searches on other potentials found a form over 0.05 eV lower, in the bulk or at the boundary, in none of 40 random cases, and on the faces in 1 of 40.", "lab_check": "This sort missed its lab check, of segregation energies in metals. Differences between guests' enthalpies in one metal were off by 0.43 eV, or 139% of their measured size. The median of three of our higher-energy boundaries stood for a polycrystal. Ours is the lowest site's energy at 0 K, while a measurement is made hot, and averages over many sites.", "clean_boundary": {"method": "r²SCAN", "crystal": "fcc", "sigma": 5, "disorientation_deg": 36.87, "energy_J_m2": 1.457, "excess_volume_A": 0.38, "work_of_separation_J_m2": 4.15, "roomiest_hole_radius_A": 2.2, "roomiest_hole_radius_in_the_bulk_A": 1.9, "repeat_in_coincidence_cells": 1, "found_by": "A search of 1,798 trials on interatomic potentials, ranked by the learned PET-MAD, varied the grains' slide, the boundary's number of atoms and its repeat, at the crystal's composition. r²SCAN relaxed the lowest candidates, and this is the lowest of those that ended soundly, or the simplest that ties with it."}, "in_the_perfect_crystal": [{"form": "in place of Rh", "r²SCAN": {"site_without_the_guest": {"neighbours": "12 Rh at a mean 2.69 Å", "Voronoi_volume_A3": 13.7}, "guest_to_neighbours_A": {"Rh": [2.68, 2.68, 2.68, 2.68, 2.68, 2.68, 2.68, 2.68, 2.68, 2.68, 2.68, 2.68]}, "guest_Voronoi_volume_A3": 13.6, "largest_move_of_the_host_A": 0.01, "guest_Bader_charge_e": 2.13}}], "at_the_boundary": [{"form": "in place of Rh, 1.2 Å from the plane", "such_places_per_nm2": 6.19, "r²SCAN": {"site_without_the_guest": {"neighbours": "10 Rh at a mean 2.65 Å", "Voronoi_volume_A3": 14.4}, "guest_to_neighbours_A": {"Rh": [2.36, 2.53, 2.55, 2.55, 2.62, 2.62, 2.66, 2.73, 2.87, 2.87]}, "guest_Voronoi_volume_A3": 14.1, "largest_move_of_the_host_A": 0.06, "guest_Bader_charge_e": 2.07, "segregation_energy_eV": -0.28}}, {"form": "in place of Rh, 1.1 Å from the plane", "such_places_per_nm2": 6.19, "r²SCAN": {"site_without_the_guest": {"neighbours": "10 Rh at a mean 2.64 Å", "Voronoi_volume_A3": 14.3}, "guest_to_neighbours_A": {"Rh": [2.36, 2.52, 2.55, 2.55, 2.62, 2.62, 2.65, 2.77, 2.84, 2.84]}, "guest_Voronoi_volume_A3": 14.0, "largest_move_of_the_host_A": 0.06, "guest_Bader_charge_e": 2.07, "segregation_energy_eV": -0.27}}, {"form": "in place of Rh, 2.7 Å from the plane (the tightest site)", "such_places_per_nm2": 6.19, "r²SCAN": {"site_without_the_guest": {"neighbours": "12 Rh at a mean 2.69 Å", "Voronoi_volume_A3": 13.7}, "guest_to_neighbours_A": {"Rh": [2.55, 2.55, 2.63, 2.67, 2.67, 2.67, 2.67, 2.71, 2.74, 2.74, 2.74, 2.84]}, "guest_Voronoi_volume_A3": 13.6, "largest_move_of_the_host_A": 0.03, "guest_Bader_charge_e": 2.12, "segregation_energy_eV": -0.08}}, {"form": "in place of Rh, 3.7 Å from the plane", "such_places_per_nm2": 6.19, "r²SCAN": {"site_without_the_guest": {"neighbours": "12 Rh at a mean 2.69 Å", "Voronoi_volume_A3": 13.7}, "guest_to_neighbours_A": {"Rh": [2.6, 2.63, 2.63, 2.64, 2.65, 2.65, 2.66, 2.7, 2.72, 2.72, 2.75, 2.75]}, "guest_Voronoi_volume_A3": 13.5, "largest_move_of_the_host_A": 0.03, "guest_Bader_charge_e": 2.12, "segregation_energy_eV": -0.03}}, {"form": "in place of Rh, 3.6 Å from the plane", "such_places_per_nm2": 6.19, "r²SCAN": {"site_without_the_guest": {"neighbours": "12 Rh at a mean 2.68 Å", "Voronoi_volume_A3": 13.7}, "guest_to_neighbours_A": {"Rh": [2.59, 2.63, 2.63, 2.64, 2.66, 2.66, 2.66, 2.7, 2.72, 2.72, 2.75, 2.75]}, "guest_Voronoi_volume_A3": 13.5, "largest_move_of_the_host_A": 0.04, "guest_Bader_charge_e": 2.12, "segregation_energy_eV": -0.03}}, {"form": "in place of Rh, 1.8 Å from the plane", "such_places_per_nm2": 6.19, "r²SCAN": {"site_without_the_guest": {"neighbours": "11 Rh at a mean 2.71 Å", "Voronoi_volume_A3": 15.0}, "guest_to_neighbours_A": {"Rh": [2.58, 2.62, 2.62, 2.7, 2.7, 2.72, 2.72, 2.73, 2.79, 2.79, 2.81]}, "guest_Voronoi_volume_A3": 15.0, "largest_move_of_the_host_A": 0.05, "guest_Bader_charge_e": 2.02, "segregation_energy_eV": 0.04}}, {"form": "in place of Rh, on the plane (the roomiest site)", "such_places_per_nm2": 6.19, "r²SCAN": {"site_without_the_guest": {"neighbours": "12 Rh at a mean 2.81 Å", "Voronoi_volume_A3": 16.2}, "guest_to_neighbours_A": {"Rh": [2.74, 2.74, 2.75, 2.75, 2.76, 2.81, 2.82, 2.82, 2.84, 2.85, 2.85, 2.86]}, "guest_Voronoi_volume_A3": 16.1, "largest_move_of_the_host_A": 0.04, "guest_Bader_charge_e": 1.77, "segregation_energy_eV": 0.2}}], "lowest_form": {"segregation_energy_eV": {"r²SCAN": -0.28, "PBEsol": -0.35, "RPBE": -0.28}, "agreement": "The methods agree on the sign. In r²SCAN, PBEsol and RPBE the boundary binds the guest. They span 0.07 eV, or 20% of the largest."}, "cohesion": {"method": "The cell is parted at the weakest cut that was found for the clean boundary (others may be as weak) by 13 Å of vacuum, with a dipole correction, and relaxed. The change in the work of separation is the guest's energy on the faces less that in its lowest form at the boundary (Rice and Wang's measure), so a positive one strengthens it and a negative one embrittles it. This is ideal brittle parting, with no plasticity, and it matters only as far as the guest gathers there. r²SCAN relaxed 5 of the potential's forms on the faces.", "lab_check": "This sort passed its lab check, of the sign of a guest's effect on cohesion in metals. Most of those measurements are loose, and the size of the change is unchecked.", "doubts": ["Some of these results are doubtful; see the notes after them."], "with_the_guest_in_its_lowest_form_on_or_just_under_either_face": {"form": "0.7 Å beyond the outermost plane of a face, with one Rh site left empty on the other face", "r²SCAN": {"site_without_the_guest": {"neighbours": "6 Rh at a mean 2.62 Å"}, "guest_to_neighbours_A": {"Rh": [2.49, 2.54, 2.54, 2.56, 2.62, 2.62]}, "largest_move_of_the_host_A": 0.1, "guest_Bader_charge_e": 1.55, "change_in_work_function_eV": 0.03, "segregation_energy_eV": -0.39}, "change_in_work_of_separation_eV_per_guest": {"r²SCAN": -0.11, "PBEsol": -0.2, "RPBE": 0.02}, "at_this_coverage": {"r²SCAN": {"J_m2": -0.02, "percent_of_the_clean_work": -0.5}}, "agreement": "In r²SCAN and PBEsol it lowers the work of separation of the boundary. In RPBE the value is within 0.05 eV of zero. They span 0.22 eV, or 110% of the largest."}, "with_the_guest_left_where_that_cut_finds_it": "the same form", "notes_on_the_results": {"doubts": ["In r²SCAN, on the faces, the cell without the guest is magnetic, which may be an artefact."]}}, "structure": {"about": "The lowest form at the boundary, relaxed in r²SCAN, in Å, from the guest outwards. The boundary is normal to z.", "cell": [[9.502, -4.249, 0.0], [0.0, 8.498, 0.0], [0.0, 0.0, 26.248]], "atoms": "Al 0.00 0.00 0.00; Rh 0.00 -0.13 2.36; Rh 0.00 0.86 -2.38; Rh 1.89 -0.88 -1.47; Rh -1.89 -0.88 -1.46; Rh -1.92 1.68 -0.59; Rh 1.92 1.68 -0.59; Rh 0.00 -2.59 -0.60; Rh 0.00 2.44 1.22; Rh -1.90 -1.76 1.24; Rh 1.90 -1.77 1.24; Rh 0.00 -1.71 -3.17; Rh 0.00 3.35 -1.49; Rh 3.80 -0.04 0.05; Rh -3.80 -0.04 0.05; Rh -1.90 1.61 3.03; Rh 1.90 1.61 3.03; Rh 0.00 -2.63 3.04; Rh -1.90 -0.01 -4.04; Rh 1.90 -0.01 -4.04; Rh 1.89 -0.94 3.94; Rh -1.90 -0.94 3.94; Rh 1.90 2.53 -3.18; Rh -1.90 2.53 -3.18; Rh 3.80 -0.11 2.42; Rh -3.80 -0.11 2.42; Rh 1.90 -3.39 -2.39; Rh -1.90 -3.39 -2.39; Rh 3.80 0.85 -2.39; Rh -3.80 0.84 -2.39; Rh -1.91 4.21 0.05; Rh 3.80 -2.57 -0.60; Rh 1.91 -4.29 0.05; Rh -3.81 2.48 1.24; Rh 3.81 2.48 1.24; Rh 0.00 0.79 4.84; Rh -1.90 4.13 2.41; Rh 0.00 3.31 3.95; Rh 0.00 1.69 -4.94; Rh 3.81 -1.72 -3.20; Rh -3.81 -1.72 -3.20; Rh -3.81 3.39 -1.51; Rh 1.90 -4.37 2.41; Rh 3.80 -2.63 3.05; Rh 0.00 -0.87 -5.72; Rh 0.00 4.24 -4.05; Rh 1.90 -2.56 -4.94; Rh -1.90 -2.56 -4.94; Rh 0.00 -1.78 5.64; Rh 3.80 0.79 4.84; Rh -3.80 0.79 4.84; Rh 1.90 -3.46 4.84; Rh -3.80 3.32 3.96; Rh 1.90 2.47 5.63; Rh -1.90 2.47 5.63; Rh 3.80 1.69 -4.93; Rh -3.80 1.69 -4.93; Rh 3.81 -5.11 -1.51; Rh 1.90 -0.08 6.51; Rh -1.90 -0.08 6.51; Rh -1.90 3.37 -5.72; Rh 1.90 3.37 -5.72; Rh 1.90 0.82 -6.60; Rh -1.90 0.82 -6.60; Rh 3.80 -0.87 -5.73; Rh -3.80 -0.87 -5.73; Rh -3.80 4.24 -4.06; Rh 3.80 -4.26 -4.06; Rh 3.80 -1.78 5.64; Rh -3.80 -1.78 5.64; Rh -3.80 5.93 -0.60; Rh -1.90 5.04 4.84; Rh 0.00 -3.43 -6.60; Rh 3.80 -5.18 3.96; Rh 0.00 1.62 7.38; Rh -3.80 5.87 3.05; Rh 0.00 4.17 6.51; Rh 0.00 2.52 -7.47; Rh -1.90 -1.73 -7.47; Rh 1.90 -1.73 -7.47; Rh 1.90 -2.63 7.39; Rh -1.90 -2.63 7.39; Rh 0.00 -0.94 8.18; Rh 0.00 -0.05 -8.28; Rh 3.80 -3.43 -6.61; Rh 3.80 1.62 7.39; Rh -3.80 1.62 7.39; Rh -3.80 4.17 6.51; Rh 3.80 -4.32 6.51; Rh 3.80 2.52 -7.47; Rh -3.80 2.52 -7.47; Rh 1.90 3.31 8.17; Rh -1.90 3.31 8.17; Rh 3.80 -0.94 8.18; Rh -3.80 -0.94 8.18; Rh 3.80 -0.04 -8.28; Rh -3.80 -0.04 -8.28; Rh -3.80 5.07 -6.61; Rh -1.90 0.76 9.06; Rh 1.90 0.76 9.06; Rh -1.90 4.21 -8.28; Rh -1.90 1.68 -9.16; Rh 1.90 1.68 -9.16; Rh 1.90 -4.29 -8.28; Rh 0.00 -2.57 -9.16; Rh 0.00 -3.49 9.06; Rh 0.00 2.46 9.92; Rh 3.80 -2.57 -9.16; Rh -1.90 -1.79 9.93; Rh 1.90 -1.79 9.93; Rh 1.90 -0.88 -10.07; Rh -1.90 -0.88 -10.07; Rh 3.80 -3.49 9.06; Rh 0.00 3.37 -10.07; Rh 0.00 -0.11 10.73; Rh 0.00 0.86 -10.71; Rh 3.80 2.46 9.93; Rh -3.80 2.46 9.93; Rh -3.80 5.01 9.06; Rh -3.80 3.37 -10.07; Rh -3.80 -0.11 10.73; Rh 3.80 -0.11 10.73; Rh 1.90 -3.39 -10.71; Rh -1.90 -3.39 -10.71; Rh 3.80 0.86 -10.71; Rh -3.80 0.86 -10.71; Rh -3.80 5.93 -9.16; Rh -1.90 4.14 10.73; Rh 1.90 -4.36 10.73; Rh -1.90 1.62 11.61; Rh 1.90 1.62 11.62; Rh 0.00 -2.63 11.62; Rh 3.80 -5.13 -10.07; Rh 0.00 -1.74 -11.89; Rh 1.90 2.51 -11.89; Rh -1.90 2.51 -11.89; Rh 3.80 -2.63 11.62; Rh 3.80 -1.74 -11.89; Rh -3.80 -1.74 -11.89; Rh 1.90 -0.93 12.52; Rh -1.90 -0.93 12.52; Rh 0.00 3.32 12.52; Rh 0.00 0.79 -13.08; Rh -3.80 3.32 12.52; Rh -3.80 5.87 11.62; Rh 3.80 0.79 -13.08; Rh -3.80 0.79 -13.08; Rh 1.90 -3.46 -13.08; Rh 3.80 -5.18 12.52; Rh -1.90 5.04 -13.08"}, "run_times": ["relaxations with the learned potential PET-MAD, which propose the guest's sites, 3 runs (108 to 150 atoms): 85 to 170 s each on 16 vCPUs (AMD EPYC, Intel Xeon).", "r²SCAN relaxation, 3 runs (108 to 109 atoms): 100 to 239 s each on 8 vCPUs (AMD EPYC).", "r²SCAN single point, with a search for lower electronic states, in the DFT code, 11 runs (108 to 151 atoms): 33 to 324 s each on one H200.", "r²SCAN single point, with a search for lower electronic states, in the DFT code (108 atoms): 384 s on 16 vCPUs (AMD EPYC).", "PBEsol stresses of the perfect crystal, for its lattice, in the DFT code (1 atoms): 6 s on 16 vCPUs (AMD EPYC).", "PBEsol single point, with a search for lower electronic states, in the DFT code, 2 runs (108 atoms): 144 to 187 s each on 8 vCPUs (AMD EPYC).", "RPBE stresses of the perfect crystal, for its lattice, in the DFT code (1 atoms): 5 s on 16 vCPUs (AMD EPYC).", "RPBE single point, with a search for lower electronic states, in the DFT code, 2 runs (108 atoms): 247 to 301 s each on 8 vCPUs (AMD EPYC).", "r²SCAN relaxation, 10 runs (150 to 151 atoms): 10 to 46 s each on one H200.", "r²SCAN relaxation, 4 runs (150 to 151 atoms): 11 to 37 s each on one H100.", "r²SCAN relaxation, 3 runs (150 atoms): 185 to 960 s each on 16 vCPUs (AMD EPYC).", "PBEsol single point, with a search for lower electronic states, in the DFT code, 3 runs (150 atoms): 25 to 38 s each on one H200.", "PBEsol single point, with a search for lower electronic states, in the DFT code (150 atoms): 1,067 s on 16 vCPUs (Intel Xeon).", "RPBE single point, with a search for lower electronic states, in the DFT code, 3 runs (150 atoms): 27 to 41 s each on one H200.", "RPBE single point, with a search for lower electronic states, in the DFT code (150 atoms): 758 s on 16 vCPUs (AMD EPYC).", "r²SCAN single point, with a search for lower electronic states, in the DFT code (150 atoms): 241 s on one H100."]}